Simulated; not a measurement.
{"property": "how strain changes a point defect's energies", "host": "germanium", "formula": "Ge", "defect": "Al on a site of Ge paired with an interstitial O", "symbol": "Al_Ge–O_i", "method": "Plane-wave PAW DFT, in a supercell of 256 sites with one k-point away from Γ, Gaussian smearing of 0.01 eV and no symmetry, at 0 K and without vibrations, dispersion or spin–orbit coupling. Each charge starts from its own lowest site, structure and spin, which a search of many sites, rebonded shapes and random moves had found in r²SCAN and HSE06, without strain and with an older build. HSE06 relaxed the atoms to 0.005 eV/Å without strain, and to 0.01 at each strain of the series. DD-r²SCAN and r²SCAN each moved the atoms again, without strain. Each method has its own lattice and elastic constants, and its cutoff's middle is 510 eV in HSE06, 570 eV in DD-r²SCAN and 570 eV in r²SCAN. DD-r²SCAN is a dielectric-dependent global hybrid on r²SCAN, whose 5.8% of exact exchange is the inverse of r²SCAN's optical permittivity. Each relaxed cell was searched for lower electronic states. A strained one starts from the unstrained structure and magnetic order, so another form may come lower under strain. Dipoles come from the stress less the perfect supercell's, averaged over the defect's own symmetry. Charged formation energies have Kumagai and Oba's correction, with r²SCAN's static permittivity and its slope in the strain. Their dipoles take the band edge's own slope, in place of the program's estimated offset.", "known_error": "Against measurements, and as a share of their mean size, HSE06 missed the volumes of 12 dopants in Si, Ge, GaAs and diamond by 20% on average, the pressure shifts of 16 levels in Si, Ge, GaAs and InP by 19%, and the traceless dipoles of 6 defects in Si and diamond by 26%, with every clear sign right. Most of those levels' shifts are largely the band's own. No other host was checked, and so no oxide or nitride.", "definitions": "Strain and stress are positive in tension. The conventional cell's a lies along x and its b in the plane of x and y, and tensors are listed as xx, yy, zz, yz, xz and xy. The elastic dipole is minus the formation energy's slope in the strain, with the atoms' chemical potentials fixed. The relaxation volume is that energy's slope in the pressure, where 1 Å³ is 6.24 meV/GPa. It's the crystal's change of volume at a fixed number of sites. An atom's listed neighbours are only its nearest, and may leave out bonds that are over about a tenth longer. A charged defect's values depend on where its electrons go, and have the Fermi level tied to the valence band's top unless they name the conduction band. Where a strain splits either edge, dipoles and slopes take its mean, while the series takes the highest valence state and the lowest conduction one. Germanium's gap and conduction edge are taken at L, as in the real crystal, though a method can put Γ lower. Under biaxial strain the crystal is a film on the named plane with a free face, and under uniaxial stress a bar along the named direction with free sides, both by linear elasticity. Slopes are for the printed orientation under each equivalent plane or direction. The series takes at each sign the one that lowers the energy most, as if the defect could turn.", "notes": ["In this host relaxation volumes, and the slopes that follow from them, depend on the supercell's size. In r²SCAN a larger supercell changed 9 of 13 tested states' relaxation volumes in this host by 12 to 36%."], "host_crystal": {"space_group": "Fd-3m", "a_b_c_Å": {"HSE06": [5.686, 5.686, 5.686], "DD-r²SCAN": [5.667, 5.667, 5.667], "r²SCAN": [5.676, 5.676, 5.676]}, "volume_per_atom_Å3": {"HSE06": 22.98, "DD-r²SCAN": 22.75, "r²SCAN": 22.86}, "bulk_modulus_GPa": {"HSE06": 72, "DD-r²SCAN": 74, "r²SCAN": 72}, "elastic_constants_in_HSE06_GPa": {"C11": 128, "C12": 44, "C44": 68}, "band_gap_eV": {"HSE06": 0.74, "DD-r²SCAN": 0.67, "r²SCAN": 0.43}, "gap_under_pressure_meV_per_GPa": {"HSE06": 51.2, "DD-r²SCAN": 48.4, "r²SCAN": 46.5}, "dipole_to_add_per_unit_charge_for_the_conduction_band_in_HSE06_eV": [3.7, 3.7, 3.7, 0.0, 0.0, 0.0]}, "states": [{"charge": -1, "net_spin_μB": 0, "structure_in_HSE06": {"point_group_within_0.04_Å": "m", "in_words": "One O lies between the sites, with 1 Al at 1.69 Å and 1 Ge at 1.74 Å. One Al has 1 O at 1.69 Å and 3 Ge at 2.43 to 2.44 Å, and lies 0.32 Å from a site of Ge, which in the perfect crystal has 4 neighbours at a mean 2.46 Å. The host's other largest moves are Ge by 0.49 Å.", "nearest_atoms_Å": ["O 0.36 0.68 0.36", "Al -0.36 -0.68 -0.36", "Ge 1.52 1.23 1.52", "Ge -1.71 0.82 -1.71", "Ge 1.26 -2.00 -1.61", "Ge -1.61 -2.00 1.26"]}, "Bader_charges_and_volumes_in_HSE06": "O -1.51 e and 17.1 Å³; Al +2.15 e and 6.6 Å³", "elastic_dipole_eV": {"HSE06": [7.4, 7.3, 7.4, 3.3, 3.4, 3.3], "DD-r²SCAN": [7.3, 7.1, 7.3, 3.3, 3.4, 3.3], "r²SCAN": [7.1, 6.9, 7.1, 3.3, 3.4, 3.3]}, "relaxation_volume_Å3": {"HSE06": 16.3, "DD-r²SCAN": 15.8, "r²SCAN": 15.7}, "relaxation_volume_with_the_Fermi_level_at_the_conduction_band_Å3": {"HSE06": 8.1, "DD-r²SCAN": 8.0, "r²SCAN": 8.3}, "slopes_of_the_formation_energy": {"meV_per_%_of_biaxial_strain": {"(0 0 1), (1 0 0)": {"HSE06": -95, "DD-r²SCAN": -94, "r²SCAN": -91}, "(0 1 0)": {"HSE06": -97, "DD-r²SCAN": -97, "r²SCAN": -93}}, "meV_per_%_of_strain_under_uniaxial_stress": {"[1 1 0], [0 1 1]": {"HSE06": -80, "DD-r²SCAN": -80, "r²SCAN": -78}, "[1 -1 0], [1 0 -1], [0 1 -1]": {"HSE06": -13, "DD-r²SCAN": -12, "r²SCAN": -11}, "[1 0 1]": {"HSE06": -82, "DD-r²SCAN": -82, "r²SCAN": -80}}}}], "agreement_of_the_methods": "Each of the defect's volumes and slopes has 3 methods. Of the 7 that aren't close to zero, they agree on every sign, and their range is a median 3% of the largest size.", "series_in_HSE06": {"hydrostatic_pressure": {"volume_change_%": [-1.5, 0.0, 1.5], "pressure_GPa": [1.12, 0.0, -1.04], "band_gap_eV": [0.796, 0.74, 0.686], "charge_-1": {"change_in_formation_energy_meV": [109, 0, -109], "mean_distance_from_O_to_its_1_nearest_Al_Å": [1.69, 1.689, 1.688], "mean_distance_from_Al_to_its_1_nearest_O_Å": [1.69, 1.689, 1.688]}}, "biaxial_strain_on_(0 0 1)_unless_another_is_named": {"strain_%": [-2.0, -1.0, 0.0, 1.0, 2.0], "stress_GPa": [-3.05, -1.47, 0.0, 1.36, 2.62], "volume_change_per_unit_strain": 1.3, "band_gap_eV": [0.714, 0.735, 0.74, 0.598, 0.45], "rise_of_the_valence_top_beyond_its_mean_slope_meV": [102, 49, 0, 90, 178], "what_spin–orbit_coupling_would_add_to_that_rise_meV": [1, 1, 0, -35, -53], "charge_-1": {"plane": ["(0 0 1)", "(0 0 1)", null, "(0 1 0)", "(0 1 0)"], "change_in_formation_energy_meV": [75, 43, 0, -187, -372], "mean_distance_from_O_to_its_1_nearest_Al_Å": [1.691, 1.69, 1.689, 1.688, 1.688], "mean_distance_from_Al_to_its_1_nearest_O_Å": [1.691, 1.69, 1.689, 1.688, 1.688]}}, "uniaxial_stress_along_[1 1 0]_unless_another_is_named": {"strain_%": [-1.0, 0.0, 1.0], "stress_GPa": [-1.42, 0.0, 1.35], "volume_change_per_unit_strain": 0.64, "band_gap_eV": [0.639, 0.74, 0.615], "rise_of_the_valence_top_beyond_its_mean_slope_meV": [68, 0, 43], "what_spin–orbit_coupling_would_add_to_that_rise_meV": [-26, 0, -11], "charge_-1": {"direction": ["[1 -1 0]", null, "[1 0 1]"], "change_in_formation_energy_meV": [-56, 0, -125], "mean_distance_from_O_to_its_1_nearest_Al_Å": [1.689, 1.689, 1.687], "mean_distance_from_Al_to_its_1_nearest_O_Å": [1.689, 1.689, 1.687]}}}, "run_times": ["HSE06 relaxation and search for lower states of the perfect supercell, in the DFT code (256 atoms): 115 s on one H200.", "HSE06 relaxation and search for lower states, in the DFT code (257 atoms): 148 s on one H100.", "HSE06 relaxations and searches for lower states under strain of the perfect supercell, in the DFT code, 3 runs (256 atoms): 223 to 445 s each on one H100.", "HSE06 relaxations and searches for lower states under strain of the perfect supercell, in the DFT code, 2 runs (256 atoms): 217 to 415 s each on one H200.", "HSE06 relaxations and searches for lower states under strain, in the DFT code (257 atoms): 1,113 s on one H100.", "DD-r²SCAN relaxation and search for lower states of the perfect supercell, in the DFT code (256 atoms): 132 s on one H200.", "DD-r²SCAN relaxation and search for lower states, in the DFT code (257 atoms): 159 s on one H100.", "r²SCAN relaxation and search for lower states of the perfect supercell, in the DFT code (256 atoms): 295 s on 32 vCPUs (AMD EPYC).", "r²SCAN relaxation and search for lower states, in the DFT code (257 atoms): 1,142 s on 32 vCPUs (Intel Xeon)."]}